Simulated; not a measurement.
{"material": "Pm-3m ScAl₃(111) on P6₃/mmc MoSe₂(0001)", "family": "metals on semiconductors and insulators", "design": {"substrate": "MoSe2", "film": "ScAl3", "fit": 1}, "method": "One abrupt interface between two stoichiometric slabs in vacuum, at 0 K, with the film strained to the substrate. Indices are on the axes of each space group's standard setting. Each crystal was relaxed beforehand in r²SCAN+rVV10 in VASP. The learned potential PET-MAD ranked its faces and endings, and with D3 chose the arrangement, and but for magnetic metals and some other magnets set the film's thinning and inner displacements and each slab's far face, which DFT holds as they are. r²SCAN+rVV10 in our DFT code (PAW, 480 eV, dipole correction) relaxed up to 6 Å on each side of the interface, and the same atoms of each slab alone, for up to three pairs of endings. The values are those of the pair with the highest work of separation less the cost of its two cuts, which is the potential's less what the bare slabs gain in DFT. Band edges are those of the unstrained bulk crystals in HSE06, plus any spin–orbit shift from r²SCAN in VASP, lined up by the atoms' potentials in each slab's middle, and followed to the interface along any field there.", "check_against_measurements": {"summary": "The barriers were compared with published measurements on 249 pairs, whatever face was measured and with a pair's two barriers related by its measured gap, and were 0.45 eV off for electrons and 0.53 for holes (root mean square), with the largest misses on wide gaps. Their differences between two substrates under one metal beat predicting none, though for electrons only narrowly without the gaps of over 5 eV, but those between two metals on one substrate didn't: they were 0.44 eV off against 0.38, though 70% of those measured at 0.2 eV or more had the right sign. The works were compared with those of 62 pairs, mostly from liquid drops on ceramics or glass and then raised by 28% (the median by which the solid metals' calculated surface energies exceed their liquids' measured surface tensions), and were 0.76 J/m² too high on average, most of all on nitrides, SiC and diamond, and their differences were worse than predicting none (1.04 against 0.54 J/m²). The dipole is unchecked. Where two metals' barriers were calculated to differ by 0.65 eV or more, the measured difference was typically a third of that, so a ranking of metals is the calculation's, and may not hold in real contacts. The 25 electron barriers that were calculated at 0.6 eV or less, with 1.5 eV or more for holes, were 0.5 eV too low on average. About a fifth of the library was added after this comparison: most of its magnets, ordered alloys and semimetals, every crystal of over 24 atoms, and those with Pr, Nd or a noble gas. Eleven electron barriers with those metals, seven of them Cr's, were then 0.77 eV off, or 0.43 without Cr on BN, which was 2.2 eV too low. Three more were stopped unfinished.", "properties": {"electron barrier": {"bar": "missed, with an error in a change of substrate of 0.63 eV, against a bar of 0.40 and 1.31 for predicting no change", "least_change_taken_as_resolved": "0.65 eV"}, "hole barrier": {"bar": "missed, with an error in a change of substrate of 0.80 eV, against a bar of 0.40 and 1.71 for predicting no change", "least_change_taken_as_resolved": "0.8 eV"}}, "failed": {"a barrier's change between two metals on one substrate": "an error of 0.44 eV, against a bar of 0.40 and 0.38 for predicting no change", "work of separation": "an error in a change of 1.04 J/m², against a bar of 0.45 and 0.54 for predicting no change"}}, "known_limit": "Against measurements of liquid metals on crystals with a gap, this method's works of separation did worse than predicting no change. They are those of ideal, clean faces, and can be many times the measured ones, above all on diamond, SiC and nitrides.", "warnings": ["Nothing tests how far the two crystals would react in time, or whether this interface could be grown. Other faces, endings or oxygen contents can give very different values."], "substrate": {"formula": "MoSe2", "space_group": "P6_3/mmc", "lattice_lengths_A": [3.31, 3.31, 13.126], "face": "(0001)", "cells_in_the_ending": 1, "outer_planes_before_relaxing": "Se, Mo at 1.7 Å", "on_the_relaxed_bare_face": "each element's outermost atom lies at a depth of 0.0 Å for Se and 1.7 Å for Mo", "hse06_gap_eV": 1.4, "r2scan_rvv10_gap_without_spin_orbit_coupling_eV": 1.0, "spin_orbit_coupling_included": true, "bare_ionisation_energy_eV": 5.4, "bare_electron_affinity_eV": 4.0}, "film": {"formula": "ScAl3", "space_group": "Pm-3m", "lattice_lengths_A": [4.079, 4.079, 4.079], "face": "(111)", "cells_in_the_ending": 1, "outer_planes_before_relaxing": "ScAl₃, ScAl₃ at 2.4 Å", "on_the_relaxed_bare_face": "each element's outermost atom lies at a depth of 0.0 Å for Al and 0.2 Å for Sc", "note": "The lattice lengths are the unstrained crystal's, and the bare levels the strained film's.", "bare_work_function_eV": 4.38}, "fit": "1 cell of ScAl₃(111) on 3 of MoSe₂(0001), with [1-10] along [1-100], in 28.5 Å² and 56 atoms; the film is strained by −0.6% and −0.6% in the plane and +0.5% along its normal", "values": {"electron_barrier_eV": 0.5, "hole_barrier_eV": 0.9, "work_of_separation_J_per_m2": 0.38, "shortest_distance_across_A": 2.78, "interface_dipole_eV": -0.12}, "standard_errors": {}, "definitions": {"electron_barrier_eV": "The substrate's conduction edge less the Fermi level.", "hole_barrier_eV": "The Fermi level less the substrate's valence edge.", "work_of_separation_J_per_m2": "The energy to part the interface into two relaxed slabs, with the film still strained.", "shortest_distance_across_A": "The shortest distance between an atom of the substrate and one of the film.", "interface_dipole_eV": "How far joining raises the film's levels against the substrate's, from where a common vacuum level puts them."}, "search": ["the learned potential PET-MAD, with D3's dispersion, relaxed 32 placings, and has a work of separation of 0.88 J/m² for this one", "MoSe₂ ends, before relaxing and in one cell of its face, in Se, Mo at 1.7 Å", "ScAl₃ ends, before relaxing and in one cell of its face, in ScAl₃, ScAl₃ at 2.4 Å"], "other_endings": [], "bonding": "shortest distance across 2.78 Å (Al–Se, the film's atom first); contacts within 1.17 times their covalent radii and 0.7 Å of both atoms' shortest: Al–Se 10.5 per nm² at 2.78–2.81 Å, Sc–Se 10.5 per nm² at 3.03–3.05 Å", "structure": {"cell_A": [[0.0, 5.733, 0.0], [-4.965, -2.867, 0.0], [0.0, 0.0, 48.0]], "symbols": "Se Mo Se Se Mo Se Se Mo Se Se Mo Se Se Mo Se Se Mo Se Se Mo Se Se Mo Se Se Mo Se Se Mo Se Se Mo Se Se Mo Se Sc Al Al Al Sc Al Al Al Sc Al Al Al Sc Al Al Al Sc Al Al Al", "substrate_atoms": 36, "positions_from_the_learned_potential_A": [[-1.65, 0.96, 6.52], [-3.31, 1.91, 8.18], [-1.65, 0.95, 9.83], [-3.31, 1.91, 13.11], [-1.66, 0.96, 14.77], [-3.31, 1.91, 16.43], [-1.66, 0.96, 19.68], [-3.31, 1.91, 21.34], [-1.66, 0.96, 22.99], [-3.31, 1.91, 26.13], [-1.66, 0.96, 27.79], [-3.33, 1.92, 29.45], [-3.31, 3.82, 6.52], [-4.96, -0.96, 8.18], [-3.31, 3.82, 9.83], [0.0, 1.91, 13.11], [-3.31, -1.91, 14.77], [0.0, 1.91, 16.43], [-3.31, -1.91, 19.68], [0.0, 1.91, 21.34], [-3.31, -1.91, 22.99], [-0.0, 1.91, 26.13], [-3.31, -1.91, 27.8], [-4.95, -0.93, 29.45], [-4.96, 0.96, 6.52], [-1.65, 4.78, 8.18], [-4.96, 0.95, 9.83], [-1.66, 4.78, 13.11], [0.0, 3.82, 14.77], [-1.66, 4.78, 16.43], [0.0, 3.82, 19.68], [-1.66, 4.78, 21.34], [0.0, 3.82, 22.99], [-1.66, -0.95, 26.13], [-4.96, 0.96, 27.78], [-1.65, 4.76, 29.45], [-4.95, 0.96, 41.38], [-2.48, 2.41, 41.47], [-2.48, -0.49, 41.47], [-4.93, -1.9, 41.48], [-1.64, 0.96, 39.0], [-4.12, -0.48, 39.06], [-4.12, 2.4, 39.06], [-1.66, 3.83, 39.06], [-3.3, 3.83, 36.68], [-0.81, 5.26, 36.68], [-0.81, 2.39, 36.68], [-3.3, 0.96, 36.68], [-4.95, 0.96, 34.34], [-2.47, 2.38, 34.3], [-2.46, -0.46, 34.3], [-0.0, 0.96, 34.3], [-1.64, 0.96, 31.79], [-4.09, -0.52, 32.02], [-4.11, 2.45, 32.02], [-1.71, 3.81, 32.02]], "relaxed_positions_A": [[-1.65, 0.96, 6.52], [-3.31, 1.91, 8.18], [-1.65, 0.95, 9.83], [-3.31, 1.91, 13.11], [-1.66, 0.96, 14.77], [-3.31, 1.91, 16.43], [-1.66, 0.96, 19.68], [-3.31, 1.91, 21.34], [-1.66, 0.96, 22.99], [-3.3, 1.92, 26.14], [-1.66, 0.96, 27.8], [-3.33, 1.93, 29.48], [-3.31, 3.82, 6.52], [-4.96, -0.96, 8.18], [-3.31, 3.82, 9.83], [0.0, 1.91, 13.11], [-3.31, -1.91, 14.77], [0.0, 1.91, 16.43], [-3.31, -1.91, 19.68], [0.0, 1.91, 21.34], [-3.31, -1.91, 22.99], [-0.0, 1.91, 26.14], [-3.3, -1.9, 27.81], [-4.95, -0.93, 29.47], [-4.96, 0.96, 6.52], [-1.65, 4.78, 8.18], [-4.96, 0.95, 9.83], [-1.66, 4.78, 13.11], [0.0, 3.82, 14.77], [-1.66, 4.78, 16.43], [0.0, 3.82, 19.68], [-1.66, 4.78, 21.34], [0.0, 3.82, 22.99], [-1.66, -0.94, 26.14], [-4.96, 0.97, 27.79], [-1.64, 4.76, 29.48], [-4.96, 0.94, 41.47], [-2.49, 2.39, 41.56], [-2.49, -0.51, 41.56], [-4.94, -1.93, 41.57], [-1.65, 0.94, 39.09], [-4.13, -0.5, 39.15], [-4.13, 2.38, 39.16], [-1.67, 3.8, 39.16], [-3.31, 3.8, 36.77], [-0.82, 5.24, 36.77], [-0.82, 2.37, 36.77], [-3.31, 0.94, 36.77], [-4.96, 0.94, 34.42], [-2.47, 2.37, 34.38], [-2.47, -0.49, 34.38], [-0.0, 0.95, 34.38], [-1.64, 0.95, 31.83], [-4.07, -0.53, 32.11], [-4.11, 2.44, 32.1], [-1.71, 3.81, 32.11]], "largest_force_eV_per_A": 0.026}, "run_times": ["structure search with the learned potential PET-MAD and D3 (56 atoms): 93 s on 16 vCPUs (AMD EPYC).", "r²SCAN+rVV10 potentials and edges of a bulk crystal in our DFT code (6 atoms): 5 s on 16 vCPUs (AMD EPYC).", "HSE06 band edges of a bulk crystal in our DFT code (6 atoms): 9 s on 16 vCPUs (AMD EPYC).", "r²SCAN+rVV10 relaxation of a slab in our DFT code, 3 runs (20 to 56 atoms): 59 to 144 s each on 16 vCPUs (Intel Xeon).", "r²SCAN+rVV10 single point of a slab in our DFT code, 3 runs (20 to 56 atoms): 27 to 155 s each on 16 vCPUs (Intel Xeon)."]}